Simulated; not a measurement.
{"formula": "PdSb2S4", "space_group": "P2_1/c", "property": "Seebeck coefficient against doping and temperature", "of": {"carriers": "electrons"}, "method": {"name": "Boltzmann equation at a constant relaxation time, on r²SCAN's bands with spin–orbit coupling and without rVV10", "program": "The DFT code and BoltzTraP2 26.3.1", "known_error": "In our tests on 18 doped crystals with gaps under 1 eV in r²SCAN, it missed 76 measured coefficients by 24 μV/K in the median, and nine in ten by under 100. Our checks add no k-points between the lines that a note describes, so a value can occasionally be off by several times what they show, above all where many bands cross near an edge, as in a supercell."}, "notes": ["Each mass is that of one parabolic band with as many electrons and the same conductivity or Seebeck coefficient. Those are of the electrons alone, and count the undoped crystal's own among them.", "The values without an axis are for grains of all orientations side by side. In so low a symmetry the axes are the conductivity's principal ones, which are found anew at each doping and temperature.", "While one sign of carrier conducts, the coefficient depends on how the relaxation time changes with energy, and not on its length. The second set of values has scattering in proportion to the density of states, which in doped crystals missed measurements by more, nearly always falling short, and sometimes had the wrong sign.", "The highest power factor is sought among the dopings of 10¹⁷ to 10²¹ per cm³ that give the coefficient the carriers' own sign, and leave the Fermi level within 0.5 eV of the gap.", "Doping only moves the Fermi level in the static crystal's bands, which is crude at 10²¹ per cm³. Phonon drag and polarons are left out, and whether the crystal can be so doped or so heated isn't calculated.", "The remaining notes are on the crystal's structure and ground state.", "Without spin–orbit coupling, a narrow gap in r²SCAN+rVV10 of a compound of Sb, Te, Hg or Tl can be too wide as well as too narrow."], "caution": "Some of these results are doubtful; see the notes after them.", "values": {"net_doping_per_cm3": [1e+18, 1e+19, 1e+20, 1e+21], "seebeck_coefficient_microvolt_per_K": {"300 K": [-594, -397, -211, -87], "600 K": [-699, -507, -313, -140], "900 K": [-122, -522, -359, -170]}, "seebeck_coefficient_with_scattering_by_density_of_states_microvolt_per_K": {"300 K": [-528, -331, -144, -39], "600 K": [-591, -432, -239, -93], "900 K": [363, -307, -301, -134]}, "seebeck_coefficient_by_axis_microvolt_per_K": {"best conducting": {"300 K": [-590, -393, -207, -81], "600 K": [-698, -502, -308, -138], "900 K": [null, -545, -360, -173]}, "second": {"300 K": [-574, -377, -190, -110], "600 K": [-729, -542, -346, -159], "900 K": [-259, -526, -380, -182]}, "third": {"300 K": [-629, -432, -246, -65], "600 K": [-663, -474, -280, -105], "900 K": [-107, -453, -322, -132]}}, "conductivity_over_relaxation_time_1e18_per_ohm_m_s": {"300 K": [0.034, 0.34, 3.3, 26], "600 K": [0.028, 0.28, 2.8, 24], "900 K": [0.081, 0.25, 2.4, 22]}, "conductivity_over_relaxation_time_by_axis_1e18_per_ohm_m_s": {"best conducting": {"300 K": [0.054, 0.54, 5.2, 39], "600 K": [0.043, 0.42, 4.2, 35], "900 K": [0.094, 0.37, 3.6, 32]}, "second": {"300 K": [0.028, 0.27, 2.5, 25], "600 K": [0.024, 0.24, 2.4, 25], "900 K": [0.089, 0.24, 2.3, 23]}, "third": {"300 K": [0.021, 0.21, 2.2, 15], "600 K": [0.018, 0.18, 1.7, 13], "900 K": [0.059, 0.14, 1.3, 10]}}, "undoped_seebeck_coefficient_microvolt_per_K": {"600 K": 141, "900 K": 93}, "undoped_seebeck_coefficient_with_scattering_by_density_of_states_microvolt_per_K": {"600 K": 613, "900 K": 418}, "undoped_seebeck_coefficient_by_axis_microvolt_per_K": {"best conducting": {"600 K": 342, "900 K": 197}, "second": {"600 K": 173, "900 K": 166}, "third": {"600 K": -310, "900 K": -228}}, "undoped_conductivity_over_relaxation_time_1e18_per_ohm_m_s": {"600 K": 0.0035, "900 K": 0.083}, "undoped_conductivity_over_relaxation_time_by_axis_1e18_per_ohm_m_s": {"best conducting": {"600 K": 0.0043, "900 K": 0.1}, "second": {"600 K": 0.0039, "900 K": 0.09}, "third": {"600 K": 0.0022, "900 K": 0.055}}, "undoped_carriers_of_each_sign_per_cm3": {"600 K": 4.6e+16, "900 K": 1.3e+18}, "fermi_level_above_the_conduction_band_bottom_eV": {"300 K": [-0.11, -0.05, 0.02, 0.13], "600 K": [-0.29, -0.17, -0.05, 0.11], "900 K": [-0.45, -0.32, -0.13, 0.07]}, "conductivity_mass_in_electron_masses": {"300 K": [0.82, 0.82, 0.85, 1.1], "600 K": [1.0, 1.0, 1.0, 1.2], "900 K": [1.2, 1.2, 1.2, 1.3]}, "seebeck_mass_in_electron_masses": {"300 K": [2.2, 2.2, 2.3, 3.1], "600 K": [2.6, 2.6, 2.6, 2.8], "900 K": [2.5, 2.5, 2.5, 2.5]}, "highest_power_factor_over_relaxation_time_1e10_W_per_m_K2_s": {"300 K": 20, "600 K": 47, "900 K": 63}, "doping_at_that_power_factor_per_cm3": {"300 K": 7e+20, "600 K": 8e+20, "900 K": 9e+20}, "seebeck_coefficient_at_that_power_factor_microvolt_per_K": {"300 K": -100, "600 K": -156, "900 K": -176}, "gap_of_these_bands_eV": 0.8}, "structure": {"cell": {"a": 4.37, "b": 11.988, "c": 6.247, "beta": 97.14}, "sites": [["Pd", "2a", 0, 0, 0], ["Sb", "4e", 0.1462, 0.1499, 0.518], ["S", "4e", 0.1664, 0.6662, 0.6746], ["S", "4e", 0.2692, 0.5474, 0.2133]], "relaxed_in": "r²SCAN+rVV10", "starting_structure": "a guess, made by putting other elements into another crystal's structure, and relaxing or resizing it with learned potentials"}, "ground_state": {"method": "r²SCAN+rVV10", "program": "dft", "energy_above_hull_meV_per_atom": 0, "magnetic_order": "none"}, "notes_on_the_results": {"notes": ["The undoped crystal's own electrons and holes change the coefficient by 10 μV/K or more up to 10¹⁹ per cm³ at 900 K, and the second set's often at heavier doping and lower temperature too. Those values hang on the gap, and on giving electrons and holes the same relaxation time. r²SCAN usually makes a gap too narrow. HSE06 gives these bands a gap of 1.40 eV.", "The bands have a gap of 0.80 eV, against a gap of 0.81 eV without spin–orbit coupling.", "Within 0.3 eV of their bottom, the conduction bands have minima at a point near k = (0.36, 0.17, 0.33) (2 valleys), at Γ (one valley, 0.02 eV higher), at a point near k = (0.11, 0.5, 0.3) (2 valleys, 0.10 eV higher) and at a point near k = (0.1, 0.5, 0.28) (2 valleys, 0.11 eV higher). Here k is in the reciprocal axes of the conventional cell. Valleys with a barrier of under 15 meV between them count as one. Where two bands cross, the interpolation can make the crossing look like a valley.", "The sums count the calculated bands' states within 1.2 eV of the band edges, with BoltzTraP2's limit on the Fermi function's argument (fd._FD_XMAX) set to 60. For the second set, our script finds the mean squared velocity at each energy in bins of 0.005 meV, on up to eight randomly shifted k-meshes.", "BoltzTraP2 interpolated the bands from 2,820 k-points that symmetry leaves distinct, and misses further points near the edges by about 1 meV. The crystal's lattice planes lie up to 12.0 Å apart, so each k-point near a band edge was put on a line of 16 across the zone, at right angles to those planes. As a check, the sums were repeated with lines of half as many, and with a Fourier series that is smoother from one line to the next, each time with other random shifts. That changes the given tables of Seebeck coefficients and conductivities by 3% or less, with a coefficient's size taken as at least 86 μV/K and at most 500. Any that it changes by over 5%, or doesn't give, is null, as is an axis's coefficient wherever its conductivity is. So is any mass or power factor that rests on one, or itself changes by over 10%, or whose best doping isn't settled.", "The undoped values hang on the gap, and the coefficient above all on the assumption that electrons and holes have the same relaxation time. At 600 K they hold only for a perfect crystal, since a real one's defects can outnumber so few carriers. At 300 K so few carriers cross the gap that they aren't given.", "The remaining notes are on the crystal's structure and ground state.", "The crystal's relaxation began in space group P-1 with 14 atoms in the primitive cell, and ended within 0.03 Å of the higher symmetry of space group P2_1/c."]}, "run_times": {"this_property": ["r²SCAN single point (14 atoms, 30 k-points): 14 s on 4 vCPUs (AMD EPYC).", "r²SCAN single point (14 atoms, 120 k-points): 12 s on 16 vCPUs (AMD EPYC).", "r²SCAN single point with band energies, 3 runs (14 atoms, 72 k-points): from 8 s (bands at 30 k-points) to 19 s (bands at 215 k-points) on 16 vCPUs (AMD EPYC), summing to 37 s.", "r²SCAN+SOC single point with band energies, 5 runs (14 atoms, 64 k-points): from 70 s (bands at 136 k-points) to 2.0 min (bands at 151 k-points) on 16 vCPUs (Intel Xeon), summing to 7.3 min.", "r²SCAN+SOC single point with band energies, 9 runs (14 atoms, 64 k-points): from 78 s (bands at 247 k-points) to 2.7 min (bands at 248 k-points) on 16 vCPUs (Intel Xeon), summing to 18 min.", "BoltzTraP2, band interpolation and Boltzmann transport, 3 runs (14 atoms, 10 bands): from 29 s (1,412 irreducible k-points) to 1.8 min (2,820 irreducible k-points) on 4 vCPUs, summing to 4.1 min.", "BoltzTraP2, band interpolation and search for valleys (14 atoms, 10 bands, 597 irreducible k-points): 4 s on 4 vCPUs (AMD EPYC).", "Together these used 7.2 vCPU-hours."]}}